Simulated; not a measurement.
{"material": "amorphous Si₅₇Al₂₃Mg₂₀ oxide", "family": "silicate, aluminate and oxynitride glasses", "design": {"Al": 23, "Mg": 20, "Sr": 0, "La": 0, "Y": 0, "Sc": 0, "Ta": 0, "Ti": 0, "nitrogen": 0}, "nominal_atomic_percent": {"Si": 21.23, "Al": 8.57, "Mg": 7.45, "O": 62.76}, "method": "One small cell of this glass, which a learned potential quenched from the melt. r²SCAN in the DFT code relaxed the atoms without spin, in a cell whose volume the potential had set, and HSE06 was run on the result. A gap lies between a cell's highest filled and lowest empty levels at Γ, so tail and defect states count. The formation energy is from the elements' crystals and O₂ and N₂ molecules, with no correction. The quench is many orders of magnitude faster than any real melt's, and the glass has no hydrogen or pores, so a deposited film may be denser or lighter. This composition may crystallise or unmix when it is really melted.", "check_against_measurements": "None of these values has been checked against measurements.", "atoms_in_the_cell": {"Al": 6, "Mg": 6, "O": 49, "Si": 17}, "shows_crystalline_order": false, "formation_energy_ev_per_atom": -2.961, "r2scan_gap_ev": 4.57, "hse06_gap_ev": 5.683, "relaxation": {"converged": true, "steps": 5, "energy_change_ev": -0.071, "largest_force_left_ev_per_angstrom": 0.043}, "structure_from_the_learned_potential": {"cubic_cell_side_angstrom": 10.169, "positions_angstrom": {"Al": [[0.014, 1.463, 7.959], [6.528, 0.961, 4.796], [8.353, 5.117, 9.796], [1.065, 8.696, 6.626], [9.915, 7.513, 3.772], [3.515, 7.49, 4.776]], "Mg": [[4.203, 4.582, 2.929], [9.038, 1.687, 2.835], [4.326, 9.227, 6.83], [7.645, 4.698, 3.81], [9.918, 0.237, 5.034], [3.085, 1.327, 9.18]], "O": [[7.416, 5.421, 8.369], [5.159, 3.057, 1.821], [9.854, 8.973, 2.784], [4.705, 4.574, 6.648], [2.236, 3.895, 3.166], [8.213, 0.899, 4.432], [3.728, 5.89, 1.415], [4.109, 9.829, 8.655], [7.776, 3.15, 2.621], [3.033, 5.811, 4.554], [1.999, 4.646, 7.169], [10.105, 2.931, 7.041], [3.703, 8.032, 3.113], [3.699, 5.399, 8.952], [1.837, 6.889, 0.044], [4.419, 0.759, 0.732], [7.552, 7.285, 6.388], [0.883, 6.343, 3.205], [0.024, 8.841, 0.17], [4.69, 8.283, 0.598], [0.593, 4.47, 4.99], [6.583, 9.908, 9.723], [5.959, 2.365, 5.684], [0.784, 7.821, 8.056], [6.151, 9.771, 6.008], [1.154, 1.873, 9.341], [2.7, 8.54, 5.952], [1.945, 4.201, 0.309], [8.394, 6.492, 3.409], [0.694, 1.593, 3.935], [5.66, 4.507, 4.133], [8.597, 0.491, 1.146], [9.589, 5.558, 6.911], [9.438, 6.445, 9.902], [0.627, 2.462, 1.65], [6.973, 8.46, 4.01], [3.054, 1.617, 2.632], [0.021, 8.357, 5.256], [7.072, 4.813, 0.814], [7.347, 4.675, 5.856], [9.485, 3.75, 9.908], [5.039, 7.556, 5.686], [5.866, 6.739, 2.39], [6.961, 2.23, 0.198], [5.541, 0.838, 3.282], [7.802, 8.205, 1.445], [8.681, 0.995, 8.683], [0.615, 0.232, 6.87], [3.657, 2.804, 8.251]], "Si": [[9.16, 9.108, 1.355], [1.661, 2.346, 2.933], [7.971, 5.778, 6.935], [5.815, 3.954, 5.649], [1.639, 5.203, 4.013], [0.493, 4.353, 6.619], [7.246, 7.47, 2.755], [4.435, 7.346, 1.877], [0.716, 3.138, 0.149], [6.512, 8.224, 5.553], [6.779, 3.346, 1.352], [3.519, 4.286, 7.739], [2.765, 5.591, 0.077], [0.441, 7.453, 9.557], [7.724, 0.894, 9.928], [4.603, 1.513, 2.198], [5.011, 9.663, 9.996]]}}, "structure_relaxed_by_dft": {"cubic_cell_side_angstrom": 10.169, "positions_angstrom": {"Al": [[0.017, 1.464, 7.95], [6.548, 0.964, 4.836], [8.345, 5.112, 9.789], [1.058, 8.674, 6.628], [9.937, 7.526, 3.752], [3.525, 7.476, 4.79]], "Mg": [[4.192, 4.592, 2.942], [9.033, 1.658, 2.85], [4.351, 9.19, 6.857], [7.633, 4.691, 3.818], [9.94, 0.253, 5.051], [3.084, 1.344, 9.18]], "O": [[7.405, 5.439, 8.365], [5.163, 3.072, 1.843], [9.858, 8.986, 2.764], [4.675, 4.583, 6.637], [2.233, 3.901, 3.15], [8.229, 0.9, 4.459], [3.717, 5.906, 1.417], [4.097, 9.833, 8.678], [7.776, 3.132, 2.629], [3.044, 5.796, 4.53], [1.986, 4.627, 7.184], [10.09, 2.918, 7.012], [3.708, 8.033, 3.125], [3.694, 5.411, 8.948], [1.843, 6.926, 0.041], [4.436, 0.774, 0.748], [7.57, 7.281, 6.367], [0.897, 6.345, 3.182], [10.167, 8.846, 0.125], [4.699, 8.302, 0.614], [0.598, 4.476, 4.984], [6.579, 9.907, 9.712], [5.954, 2.37, 5.7], [0.759, 7.771, 8.036], [6.163, 9.747, 6.022], [1.156, 1.894, 9.327], [2.713, 8.525, 5.971], [1.922, 4.235, 0.291], [8.398, 6.49, 3.397], [0.685, 1.618, 3.932], [5.647, 4.49, 4.141], [8.597, 0.483, 1.134], [9.584, 5.546, 6.913], [9.449, 6.423, 9.932], [0.624, 2.47, 1.638], [6.969, 8.468, 3.999], [3.063, 1.624, 2.649], [0.035, 8.365, 5.238], [7.07, 4.805, 0.814], [7.336, 4.676, 5.862], [9.464, 3.727, 9.891], [5.057, 7.541, 5.679], [5.865, 6.733, 2.407], [6.954, 2.223, 0.205], [5.554, 0.859, 3.311], [7.8, 8.195, 1.43], [8.67, 0.997, 8.666], [0.641, 0.22, 6.883], [3.669, 2.806, 8.249]], "Si": [[9.157, 9.107, 1.338], [1.651, 2.353, 2.922], [7.972, 5.775, 6.934], [5.8, 3.956, 5.664], [1.636, 5.206, 4.0], [0.487, 4.342, 6.615], [7.255, 7.471, 2.758], [4.44, 7.352, 1.889], [0.706, 3.151, 0.132], [6.522, 8.212, 5.54], [6.786, 3.34, 1.359], [3.51, 4.284, 7.747], [2.752, 5.616, 0.067], [0.43, 7.442, 9.549], [7.725, 0.89, 9.916], [4.62, 1.519, 2.222], [5.011, 9.683, 10.007]]}}, "run_times": ["a learned potential's quench at 7 K/ps in LAMMPS, 4 melts to a run, 4 runs (400 atoms): 3,357 to 4,149 s each on 4 vCPUs (AMD EPYC).", "a learned potential's quench of 6 small cells in LAMMPS (78 atoms): 298 s on 4 vCPUs (AMD EPYC).", "r²SCAN relaxation, 6 runs (78 to 83 atoms): 23 to 121 s each on 16 vCPUs (AMD EPYC, Intel Xeon).", "r²SCAN single point, 6 runs (78 to 83 atoms): 8 to 11 s each on 16 vCPUs (AMD EPYC, Intel Xeon).", "HSE06 single point, 6 runs (78 to 83 atoms): 14 to 24 s each on 16 vCPUs (AMD EPYC)."]}